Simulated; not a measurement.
{"formula": "Al(TeO3)F", "space_group": "P2_1/c", "property": "infrared spectrum", "method": {"name": "r²SCAN, from the harmonic vibrations at Γ and the Born charges", "program": "dft", "known_error": "In our tests of r²SCAN on 200 measured infrared and Raman lines of 41 crystals, half of the frequencies were within 1.6% and nine in ten within 7%, soft ones worst, but no intensity was compared with a measurement."}, "notes": ["By symmetry, the optical modes are 18Ag + 18Bg, seen in Raman spectra alone; and 17Au + 16Bu, seen in infrared spectra alone.", "Only a few kinds of bond are examined in naming a mode's motion, so it may also stretch others.", "The lines are at their harmonic, transverse frequencies. Stability away from Γ wasn't calculated. Intensities are areas, averaged over directions and for a mole of the formula as it's written. A relative one has the largest as 100, and is null where symmetry forbids the line. Brackets give the direction of the field that is absorbed. Only the main shares of the kinetic energy are given.", "The values leave out spin–orbit coupling.", "The remaining notes are on the crystal's structure and ground state.", "The gap in r²SCAN is typically 20 to 30% too narrow, by our tests.", "With spin–orbit coupling a gap in r²SCAN is usually too narrow, so it needn't be nearer the real one than the gap without."], "structure": {"cell": {"a": 5.051, "b": 4.874, "c": 12.365, "beta": 106.39}, "sites": [["Al", "4e", 0.1043, 0.2466, 0.0669], ["Te", "4e", 0.3225, 0.1925, 0.8316], ["O", "4e", 0.0752, 0.0758, 0.696], ["O", "4e", 0.1102, 0.0627, 0.9296], ["O", "4e", 0.4507, 0.1245, 0.1504], ["F", "4e", 0.226, 0.5596, 0.0105]], "relaxed_in": "r²SCAN", "starting_structure": "a guess, made by putting other elements into another crystal's structure, and relaxing or resizing it with learned potentials"}, "values": {"infrared_active_lines": 33, "strongest_line_cm-1": 631, "its_intensity_km_per_mol": 812, "total_intensity_km_per_mol": 4522, "highest_polar_longitudinal_frequency_cm-1": 836, "lines": [{"frequency_cm-1": 85, "symmetry": "Bu (⊥ b)", "relative_intensity": 2, "raman_active": false, "kinetic_energy": "Te 56%, O 20%"}, {"frequency_cm-1": 92, "symmetry": "Ag", "relative_intensity": null, "raman_active": true, "kinetic_energy": "Te 78%, O 19%"}, {"frequency_cm-1": 93, "symmetry": "Au (∥ b)", "relative_intensity": 0, "raman_active": false, "kinetic_energy": "Te 49%, O 23%, Al 17%"}, {"frequency_cm-1": 106, "symmetry": "Bg", "relative_intensity": null, "raman_active": true, "kinetic_energy": "Te 78%, O 16%"}, {"frequency_cm-1": 131, "symmetry": "Ag", "relative_intensity": null, "raman_active": true, "kinetic_energy": "Te 50%, O 45%"}, {"frequency_cm-1": 132, "symmetry": "Bg", "relative_intensity": null, "raman_active": true, "kinetic_energy": "Te 69%, O 28%"}, {"frequency_cm-1": 151, "symmetry": "Au (∥ b)", "relative_intensity": 0, "raman_active": false, "kinetic_energy": "Te 45%, O 38%"}, {"frequency_cm-1": 158, "symmetry": "Bg", "relative_intensity": null, "raman_active": true, "kinetic_energy": "Te 73%, O 23%"}, {"frequency_cm-1": 158, "symmetry": "Ag", "relative_intensity": null, "raman_active": true, "kinetic_energy": "Te 80%"}, {"frequency_cm-1": 164, "symmetry": "Au (∥ b)", "relative_intensity": 5, "raman_active": false, "kinetic_energy": "Te 64%, O 29%"}, {"frequency_cm-1": 178, "symmetry": "Bu (⊥ b)", "relative_intensity": 7, "raman_active": false, "kinetic_energy": "O 44%, F 24%, Te 20%"}, {"frequency_cm-1": 186, "symmetry": "Ag", "relative_intensity": null, "raman_active": true, "kinetic_energy": "O 49%, Te 38%"}, {"frequency_cm-1": 208, "symmetry": "Au (∥ b)", "relative_intensity": 0, "raman_active": false, "kinetic_energy": "O 48%, F 31%"}, {"frequency_cm-1": 212, "symmetry": "Ag", "relative_intensity": null, "raman_active": true, "kinetic_energy": "O 72%, F 17%"}, {"frequency_cm-1": 213, "symmetry": "Bu (⊥ b)", "relative_intensity": 2, "raman_active": false, "kinetic_energy": "O 37%, Te 27%, F 23%"}, {"frequency_cm-1": 222, "symmetry": "Bg", "relative_intensity": null, "raman_active": true, "kinetic_energy": "O 68%, Te 24%"}, {"frequency_cm-1": 222, "symmetry": "Au (∥ b)", "relative_intensity": 1, "raman_active": false, "kinetic_energy": "O 32%, F 26%, Al 26%"}, {"frequency_cm-1": 234, "symmetry": "Bg", "relative_intensity": null, "raman_active": true, "kinetic_energy": "F 44%, O 38%"}, {"frequency_cm-1": 255, "symmetry": "Bu (⊥ b)", "relative_intensity": 9, "raman_active": false, "kinetic_energy": "F 44%, O 33%, Te 18%"}, {"frequency_cm-1": 268, "symmetry": "Ag", "relative_intensity": null, "raman_active": true, "kinetic_energy": "F 68%, O 26%"}, {"frequency_cm-1": 272, "symmetry": "Au (∥ b)", "relative_intensity": 3, "raman_active": false, "kinetic_energy": "O 56%, F 32%"}, {"frequency_cm-1": 273, "symmetry": "Bg", "relative_intensity": null, "raman_active": true, "kinetic_energy": "F 48%, O 34%, Al 16%"}, {"frequency_cm-1": 275, "symmetry": "Bu (⊥ b)", "relative_intensity": 33, "raman_active": false, "kinetic_energy": "O 70%, F 16%"}, {"frequency_cm-1": 283, "symmetry": "Bu (⊥ b)", "relative_intensity": 0, "raman_active": false, "kinetic_energy": "O 50%, F 39%"}, {"frequency_cm-1": 289, "symmetry": "Au (∥ b)", "relative_intensity": 0, "raman_active": false, "kinetic_energy": "O 61%, F 26%"}, {"frequency_cm-1": 298, "symmetry": "Ag", "relative_intensity": null, "raman_active": true, "kinetic_energy": "Al 49%, O 40%"}, {"frequency_cm-1": 314, "symmetry": "Bg", "relative_intensity": null, "raman_active": true, "kinetic_energy": "O 61%, Al 33%"}, {"frequency_cm-1": 318, "symmetry": "Au (∥ b)", "relative_intensity": 0, "raman_active": false, "kinetic_energy": "F 58%, O 19%, Al 15%"}, {"frequency_cm-1": 327, "symmetry": "Bu (⊥ b)", "relative_intensity": 11, "raman_active": false, "kinetic_energy": "O 41%, F 31%, Al 18%"}, {"frequency_cm-1": 332, "symmetry": "Bg", "relative_intensity": null, "raman_active": true, "kinetic_energy": "O 41%, F 30%, Al 26%", "motion": "stretches Al–F"}, {"frequency_cm-1": 339, "symmetry": "Ag", "relative_intensity": null, "raman_active": true, "kinetic_energy": "O 45%, F 44%"}, {"frequency_cm-1": 350, "symmetry": "Bg", "relative_intensity": null, "raman_active": true, "kinetic_energy": "F 51%, O 36%"}, {"frequency_cm-1": 353, "symmetry": "Ag", "relative_intensity": null, "raman_active": true, "kinetic_energy": "O 47%, F 24%, Al 22%"}, {"frequency_cm-1": 369, "symmetry": "Au (∥ b)", "relative_intensity": 17, "raman_active": false, "kinetic_energy": "O 50%, Al 35%"}, {"frequency_cm-1": 372, "symmetry": "Ag", "relative_intensity": null, "raman_active": true, "kinetic_energy": "O 71%, F 19%"}, {"frequency_cm-1": 384, "symmetry": "Bg", "relative_intensity": null, "raman_active": true, "kinetic_energy": "O 71%"}, {"frequency_cm-1": 387, "symmetry": "Bu (⊥ b)", "relative_intensity": 28, "raman_active": false, "kinetic_energy": "O 64%, Al 20%"}, {"frequency_cm-1": 409, "symmetry": "Au (∥ b)", "relative_intensity": 14, "raman_active": false, "kinetic_energy": "O 78%"}, {"frequency_cm-1": 411, "symmetry": "Bu (⊥ b)", "relative_intensity": 9, "raman_active": false, "kinetic_energy": "O 47%, F 31%, Al 18%"}, {"frequency_cm-1": 420, "symmetry": "Bg", "relative_intensity": null, "raman_active": true, "kinetic_energy": "O 74%, Al 22%"}, {"frequency_cm-1": 435, "symmetry": "Bu (⊥ b)", "relative_intensity": 45, "raman_active": false, "kinetic_energy": "Al 56%, O 30%"}, {"frequency_cm-1": 453, "symmetry": "Ag", "relative_intensity": null, "raman_active": true, "kinetic_energy": "O 48%, Al 47%"}, {"frequency_cm-1": 460, "symmetry": "Au (∥ b)", "relative_intensity": 0, "raman_active": false, "kinetic_energy": "O 53%, Al 33%"}, {"frequency_cm-1": 462, "symmetry": "Bg", "relative_intensity": null, "raman_active": true, "kinetic_energy": "Al 59%, F 24%"}, {"frequency_cm-1": 466, "symmetry": "Ag", "relative_intensity": null, "raman_active": true, "kinetic_energy": "Al 47%, F 42%"}, {"frequency_cm-1": 496, "symmetry": "Au (∥ b)", "relative_intensity": 43, "raman_active": false, "kinetic_energy": "F 36%, O 31%, Al 30%", "motion": "stretches Al–F"}, {"frequency_cm-1": 502, "symmetry": "Bg", "relative_intensity": null, "raman_active": true, "kinetic_energy": "Al 39%, F 31%, O 29%"}, {"frequency_cm-1": 503, "symmetry": "Bu (⊥ b)", "relative_intensity": 3, "raman_active": false, "kinetic_energy": "Al 52%, F 28%, O 16%", "motion": "stretches Al–F"}, {"frequency_cm-1": 504, "symmetry": "Ag", "relative_intensity": null, "raman_active": true, "kinetic_energy": "O 55%, Al 23%, F 19%"}, {"frequency_cm-1": 518, "symmetry": "Au (∥ b)", "relative_intensity": 6, "raman_active": false, "kinetic_energy": "Al 51%, O 39%", "motion": "stretches Al–O"}, {"frequency_cm-1": 532, "symmetry": "Bu (⊥ b)", "relative_intensity": 53, "raman_active": false, "kinetic_energy": "O 53%, Al 43%", "motion": "stretches Al–O"}, {"frequency_cm-1": 534, "symmetry": "Ag", "relative_intensity": null, "raman_active": true, "kinetic_energy": "O 51%, Al 41%", "motion": "stretches Al–O"}, {"frequency_cm-1": 555, "symmetry": "Bu (⊥ b)", "relative_intensity": 57, "raman_active": false, "kinetic_energy": "O 85%", "motion": "stretches Al–O"}, {"frequency_cm-1": 566, "symmetry": "Bg", "relative_intensity": null, "raman_active": true, "kinetic_energy": "F 44%, Al 38%, O 17%", "motion": "stretches Al–F"}, {"frequency_cm-1": 570, "symmetry": "Ag", "relative_intensity": null, "raman_active": true, "kinetic_energy": "F 38%, O 32%, Al 29%", "motion": "stretches Al–F and Al–O"}, {"frequency_cm-1": 585, "symmetry": "Bg", "relative_intensity": null, "raman_active": true, "kinetic_energy": "O 75%, Al 19%", "motion": "stretches Al–O"}, {"frequency_cm-1": 629, "symmetry": "Au (∥ b)", "relative_intensity": 32, "raman_active": false, "kinetic_energy": "O 72%, Al 22%", "motion": "stretches Al–O"}, {"frequency_cm-1": 631, "symmetry": "Bu (⊥ b)", "relative_intensity": 100, "raman_active": false, "kinetic_energy": "O 85%", "motion": "stretches Al–O"}, {"frequency_cm-1": 682, "symmetry": "Au (∥ b)", "relative_intensity": 5, "raman_active": false, "kinetic_energy": "O 78%", "motion": "stretches Al–O"}, {"frequency_cm-1": 709, "symmetry": "Bg", "relative_intensity": null, "raman_active": true, "kinetic_energy": "O 93%", "motion": "stretches Al–O"}, {"frequency_cm-1": 717, "symmetry": "Ag", "relative_intensity": null, "raman_active": true, "kinetic_energy": "O 92%"}, {"frequency_cm-1": 720, "symmetry": "Au (∥ b)", "relative_intensity": 1, "raman_active": false, "kinetic_energy": "O 88%"}, {"frequency_cm-1": 728, "symmetry": "Ag", "relative_intensity": null, "raman_active": true, "kinetic_energy": "O 93%"}, {"frequency_cm-1": 731, "symmetry": "Bu (⊥ b)", "relative_intensity": 44, "raman_active": false, "kinetic_energy": "O 91%"}, {"frequency_cm-1": 788, "symmetry": "Bu (⊥ b)", "relative_intensity": 1, "raman_active": false, "kinetic_energy": "O 93%"}, {"frequency_cm-1": 789, "symmetry": "Au (∥ b)", "relative_intensity": 22, "raman_active": false, "kinetic_energy": "O 83%, Al 15%", "motion": "stretches Al–O"}, {"frequency_cm-1": 803, "symmetry": "Bg", "relative_intensity": null, "raman_active": true, "kinetic_energy": "O 93%"}, {"frequency_cm-1": 808, "symmetry": "Ag", "relative_intensity": null, "raman_active": true, "kinetic_energy": "O 95%", "motion": "stretches Al–O"}, {"frequency_cm-1": 823, "symmetry": "Bg", "relative_intensity": null, "raman_active": true, "kinetic_energy": "O 91%", "motion": "stretches Al–O"}]}, "ground_state": {"method": "r²SCAN", "program": "dft", "energy_above_hull_meV_per_atom": 0, "magnetic_order": "none"}, "notes_on_the_results": {"notes": ["The Born charges, as means over directions and each element's atoms, are 3.33 for Al, 3.96 for Te, −1.98 for O and −1.35 for F. A line's dipole needn't follow from the mean Born charges, since their principal values run from 3.02 to 4.73 for Te, from −3.50 to −1.00 for O and from −1.62 to −1.08 for F."]}, "run_times": {"this_property": ["r²SCAN DFPT Γ-point phonons, permittivity and Born charges with their ground state (24 atoms, 32 k-points, further k-points of its own for the field's response): 53 s on 16 vCPUs (Intel Xeon)."]}}